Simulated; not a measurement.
{"material": "amorphous Si₆₁Al₂₉Sc₁₀ oxynitride with 24% N", "family": "silicate, aluminate and oxynitride glasses", "design": {"Al": 29, "Mg": 0, "Sr": 0, "La": 0, "Y": 0, "Sc": 10, "Ta": 0, "Ti": 0, "nitrogen": 24}, "nominal_atomic_percent": {"Si": 23.36, "Al": 11.1, "Sc": 3.83, "O": 46.9, "N": 14.81}, "method": "One small cell of this glass, which a learned potential quenched from the melt. r²SCAN in the DFT code relaxed the atoms without spin, in a cell whose volume the potential had set, and HSE06 was run on the result. A gap lies between a cell's highest filled and lowest empty levels at Γ, so tail and defect states count. The formation energy is from the elements' crystals and O₂ and N₂ molecules, with no correction. The quench is many orders of magnitude faster than any real melt's, and the glass has no hydrogen or pores, so a deposited film may be denser or lighter. This composition may crystallise, unmix or lose nitrogen when it is really melted.", "check_against_measurements": "None of these values has been checked against measurements.", "atoms_in_the_cell": {"Al": 9, "N": 12, "O": 38, "Sc": 3, "Si": 19}, "shows_crystalline_order": false, "formation_energy_ev_per_atom": -2.513, "r2scan_gap_ev": 3.093, "hse06_gap_ev": 4.415, "relaxation": {"converged": true, "steps": 6, "energy_change_ev": -0.111, "largest_force_left_ev_per_angstrom": 0.034}, "structure_from_the_learned_potential": {"cubic_cell_side_angstrom": 10.084, "positions_angstrom": {"Al": [[0.085, 7.126, 4.637], [4.987, 0.543, 4.273], [0.93, 3.463, 3.222], [6.9, 7.902, 0.68], [0.024, 3.513, 0.273], [3.796, 6.711, 0.271], [2.05, 7.338, 7.077], [6.947, 8.282, 4.952], [0.288, 0.879, 1.832]], "N": [[1.169, 8.522, 8.32], [9.409, 0.226, 3.278], [4.166, 5.372, 9.159], [6.315, 8.587, 6.607], [4.095, 0.289, 2.537], [6.871, 3.74, 1.148], [2.955, 8.429, 0.499], [5.03, 2.019, 5.558], [6.748, 4.678, 8.485], [5.196, 7.777, 1.369], [1.689, 2.075, 2.208], [0.075, 3.372, 6.668]], "O": [[0.54, 6.706, 3.012], [3.694, 7.675, 3.236], [8.656, 9.473, 7.805], [0.522, 9.957, 6.023], [4.197, 9.506, 5.301], [4.515, 3.002, 8.171], [1.433, 7.63, 5.508], [1.761, 5.519, 7.095], [6.129, 3.701, 3.837], [1.369, 3.281, 9.176], [8.539, 1.176, 5.589], [0.385, 1.12, 8.249], [3.725, 7.842, 7.358], [0.454, 4.492, 1.709], [2.597, 5.644, 1.174], [4.498, 0.359, 7.702], [5.231, 4.635, 6.332], [9.495, 3.061, 3.996], [8.778, 8.406, 4.93], [6.55, 8.667, 9.212], [5.011, 5.407, 2.336], [0.594, 7.059, 0.432], [3.553, 1.552, 0.186], [6.295, 7.036, 3.956], [7.722, 9.025, 1.661], [8.16, 6.941, 7.743], [4.267, 3.049, 1.988], [0.62, 9.76, 0.664], [8.96, 4.468, 9.495], [7.47, 6.303, 0.64], [6.692, 1.364, 9.856], [7.567, 3.538, 5.926], [9.647, 5.646, 5.535], [6.64, 9.794, 4.001], [1.711, 4.309, 4.553], [7.123, 1.445, 2.339], [2.51, 2.083, 6.964], [9.173, 2.102, 0.88]], "Sc": [[3.267, 3.739, 9.989], [5.106, 0.277, 9.689], [8.468, 5.047, 7.422]], "Si": [[3.304, 1.647, 1.828], [7.77, 0.034, 2.8], [9.417, 10.013, 4.938], [5.165, 4.611, 8.015], [1.303, 8.497, 10.031], [5.124, 6.902, 2.89], [5.945, 3.463, 5.416], [5.631, 3.934, 2.34], [7.453, 8.371, 7.843], [1.114, 2.441, 7.732], [1.061, 6.083, 1.641], [4.657, 8.966, 6.726], [8.968, 2.745, 5.47], [0.176, 9.699, 7.637], [7.474, 2.149, 0.925], [7.402, 4.879, 10.015], [4.13, 1.869, 7.005], [0.947, 4.782, 5.907], [3.798, 8.756, 1.965]]}}, "structure_relaxed_by_dft": {"cubic_cell_side_angstrom": 10.084, "positions_angstrom": {"Al": [[0.105, 7.129, 4.624], [4.959, 0.514, 4.284], [0.938, 3.472, 3.24], [6.893, 7.895, 0.674], [0.035, 3.51, 0.277], [3.825, 6.716, 0.256], [2.033, 7.357, 7.054], [6.951, 8.275, 4.958], [0.29, 0.869, 1.841]], "N": [[1.157, 8.532, 8.31], [9.393, 0.226, 3.278], [4.19, 5.348, 9.157], [6.305, 8.585, 6.605], [4.076, 0.281, 2.548], [6.857, 3.74, 1.145], [2.961, 8.421, 0.485], [5.03, 2.003, 5.554], [6.764, 4.664, 8.489], [5.199, 7.757, 1.371], [1.69, 2.071, 2.216], [0.09, 3.372, 6.639]], "O": [[0.582, 6.728, 2.997], [3.701, 7.672, 3.242], [8.65, 9.484, 7.805], [0.514, 9.986, 6.023], [4.155, 9.483, 5.304], [4.546, 2.981, 8.177], [1.451, 7.643, 5.478], [1.744, 5.541, 7.089], [6.141, 3.681, 3.846], [1.364, 3.296, 9.167], [8.509, 1.183, 5.587], [0.375, 1.138, 8.261], [3.722, 7.828, 7.374], [0.473, 4.499, 1.707], [2.613, 5.638, 1.148], [4.484, 0.35, 7.699], [5.235, 4.618, 6.336], [9.496, 3.055, 3.994], [8.772, 8.415, 4.945], [6.534, 8.674, 9.209], [5.003, 5.397, 2.357], [0.612, 7.058, 0.414], [3.563, 1.537, 0.195], [6.284, 7.021, 3.984], [7.718, 9.027, 1.647], [8.168, 6.958, 7.737], [4.27, 3.035, 2.009], [0.624, 9.751, 0.68], [8.965, 4.476, 9.516], [7.476, 6.304, 0.627], [6.683, 1.372, 9.856], [7.572, 3.542, 5.932], [9.649, 5.661, 5.527], [6.626, 9.78, 3.997], [1.722, 4.326, 4.552], [7.102, 1.436, 2.339], [2.509, 2.08, 6.981], [9.163, 2.102, 0.882]], "Sc": [[3.252, 3.792, 10.02], [5.108, 0.299, 9.664], [8.481, 5.087, 7.428]], "Si": [[3.304, 1.64, 1.824], [7.756, 0.021, 2.797], [9.406, 10.028, 4.944], [5.186, 4.574, 8.012], [1.303, 8.502, 10.017], [5.123, 6.905, 2.901], [5.953, 3.452, 5.429], [5.63, 3.925, 2.35], [7.445, 8.39, 7.844], [1.103, 2.454, 7.723], [1.074, 6.09, 1.628], [4.647, 8.943, 6.719], [8.964, 2.742, 5.468], [0.17, 9.717, 7.634], [7.466, 2.15, 0.936], [7.411, 4.877, 10.022], [4.126, 1.862, 7.013], [0.95, 4.798, 5.898], [3.81, 8.741, 1.958]]}}, "run_times": ["a learned potential's quench at 7 K/ps in LAMMPS, 4 melts to a run, 4 runs (397 to 402 atoms): 4,277 to 4,313 s each on 4 vCPUs (AMD EPYC).", "a learned potential's quench of 6 small cells in LAMMPS (81 atoms): 278 s on 4 vCPUs (AMD EPYC).", "r²SCAN relaxation, 6 runs (81 atoms): 20 to 55 s each on 16 vCPUs (AMD EPYC).", "r²SCAN single point, 6 runs (81 atoms): 8 to 11 s each on 16 vCPUs (AMD EPYC).", "HSE06 single point, 6 runs (81 atoms): 11 to 67 s each on 16 vCPUs (AMD EPYC, Intel Xeon)."]}